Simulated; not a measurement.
{"formula": "EuRuB", "space_group": "P4/nmm", "property": "Bader charges", "method": {"name": "r²SCAN+rVV10, with Bader's analysis of the density", "program": "our DFT code", "known_error": "In our tests on over 100 crystals, our DFT code's and VASP's mean charges of an element differed by 0.01 e in the median, and by about 0.3 e at most, in perchlorates, where our DFT code's match a calculation with all the electrons."}, "notes": ["A Bader charge is not an oxidation state: in a salt it's usually smaller, and in an alloy it also counts how the atoms share the space.", "Our own script averages the atoms' charges, and gives any maximum of the density on a bond between two like atoms of a non-metal or metalloid to those atoms.", "Electrons between the atoms, as in an electride, count as an atom's unless the density has a maximum there.", "The remaining notes are on the crystal's structure and ground state.", "r²SCAN puts Eu's filled 4f levels too high, which narrows the gap of a compound of divalent Eu or closes it, and its volume can be 5% too small."], "caution": "The crystal's structure or ground state is in some doubt; see the notes after the results.", "structure": {"origin_choice": 2, "cell": {"a": 3.975, "c": 7.724}, "sites": [["Eu", "2c", 0.25, 0.25, 0.3066], ["Ru", "2a", 0.75, 0.25, 0], ["B", "2c", 0.25, 0.25, 0.9106]], "relaxed_in": "r²SCAN+rVV10", "starting_structure": "a guess, made by putting other elements into another crystal's structure, and relaxing or resizing it with learned potentials"}, "values": {"mean_charges_e": {"Eu": 0.85, "Ru": -0.44, "B": -0.4}, "mean_basin_volumes_Å3": {"Eu": 30.8, "Ru": 17.5, "B": 12.6}}, "ground_state": {"method": "r²SCAN+rVV10", "program": "our DFT code", "energy_above_hull_meV_per_atom": 18, "magnetic_order": "ferromagnetic"}, "notes_on_the_results": {"notes": ["The remaining notes are on the crystal's structure and ground state.", "r²SCAN+rVV10 can choose the wrong magnetic order in a metal."]}, "run_times": {"this_property": ["Our DFT code, r²SCAN+rVV10 single point with Bader charges (6 atoms, 784 k-points, spin-polarised): 49 s on 4 vCPUs (AMD EPYC)."]}}